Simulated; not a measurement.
{"series": "Paramagnetic pairs with Zr on a site of La in hexagonal La₂O₃, at the charge +2", "what_changes": "its partner (a small v is a vacancy)", "about": "These values are gathered from the members' own records, and the series may have further members that aren't given here. A pair of members is compared in the methods that have both. The methods disagree on it if two put it in opposite orders, each by more than any stated margin, and it's otherwise too close to tell if one is within that margin. Signs are counted likewise. A percentage is null where the mean size is within the margin. Agreement between methods doesn't show that they're right.", "quantities": [{"quantity": "the principal hyperfine coupling of ¹³⁹La, for the shell and along the axis where it's largest in HSE06, in MHz", "methods_and_checks": ["These are calculated by DFT in VASP, in HSE06, a dielectric-dependent PBE0, r²SCAN and PBEsol, all at HSE06's static structure, with no spin–orbit coupling. Even in the hybrids, a small isotropic part can be off by tens of per cent or more for that reason, as each record's tests on radicals show. Each cell has one k-point. For the same spin density a coupling goes as 1/S. Against measured couplings, HSE06's median error in size was 7% for nuclei other than transition-metal guests' own, which passed our check, and 39% for those, which missed it: d³ and d⁵ ions were too small, and the d⁷ and d⁸ ions of Co, Ni and Cu too large."], "members": [{"member": "O_i, S = 1/2", "note": "a small coupling of Zr is rough", "HSE06": -18.1, "DD-PBE0": -17.2, "r²SCAN": -14.6, "PBEsol": -9.15}, {"member": "v_O, S = 1/2", "note": "on site 2 of O's 2 kinds (4 La at a mean 2.39 Å in the crystal); a small coupling of Zr is rough", "HSE06": 285.0, "DD-PBE0": 284.0, "r²SCAN": 286.0}]}, {"quantity": "the principal hyperfine coupling of ¹⁷O, for the shell and along the axis where it's largest in HSE06, in MHz", "methods_and_checks": ["These are calculated by DFT in VASP, in HSE06, a dielectric-dependent PBE0, r²SCAN and PBEsol, all at HSE06's static structure, with no spin–orbit coupling. Even in the hybrids, a small isotropic part can be off by tens of per cent or more for that reason, as each record's tests on radicals show. Each cell has one k-point. For the same spin density a coupling goes as 1/S. Against measured couplings, HSE06's median error in size was 7% for nuclei other than transition-metal guests' own, which passed our check, and 39% for those, which missed it: d³ and d⁵ ions were too small, and the d⁷ and d⁸ ions of Co, Ni and Cu too large."], "members": [{"member": "O_i, S = 1/2", "note": "a small coupling of Zr is rough", "HSE06": -222.0, "DD-PBE0": -217.0, "r²SCAN": -221.0, "PBEsol": -159.0}, {"member": "v_O, S = 1/2", "note": "on site 2 of O's 2 kinds (4 La at a mean 2.39 Å in the crystal); a small coupling of Zr is rough", "HSE06": -7.8, "DD-PBE0": -7.81, "r²SCAN": -8.17, "PBEsol": -7.52}], "agreement": {"margin": 1.0, "all methods": {"on_each_member's_sign": {"agree": 2, "disagree": 0}, "on_each_pair's_order": {"agree": 1, "disagree": 0}}, "DD-PBE0 against HSE06": {"on_each_member's_sign": {"agree": 2, "disagree": 0}, "on_each_pair's_order": {"agree": 1, "disagree": 0}, "mean_difference": 2.5, "mean_absolute_difference_as_percent_of_the_mean_size": 2.2, "mean_absolute_difference_in_changes_between_members_as_percent_of_their_mean_size": 2.3}, "r²SCAN against HSE06": {"on_each_member's_sign": {"agree": 2, "disagree": 0}, "on_each_pair's_order": {"agree": 1, "disagree": 0}, "mean_difference": 0.315, "mean_absolute_difference_as_percent_of_the_mean_size": 0.6, "mean_absolute_difference_in_changes_between_members_as_percent_of_their_mean_size": 0.6}, "PBEsol against HSE06": {"on_each_member's_sign": {"agree": 2, "disagree": 0}, "on_each_pair's_order": {"agree": 1, "disagree": 0}, "mean_difference": 31.6, "mean_absolute_difference_as_percent_of_the_mean_size": 27.5, "mean_absolute_difference_in_changes_between_members_as_percent_of_their_mean_size": 29.3}}}]}